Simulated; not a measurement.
{"series": "Adsorption of the hydrogen halides on amorphous SiO₂ with 4.1 F per nm², beyond DFT", "what_changes": "the halogen", "about": "These values are gathered from the members' own records, and the series may have further members that aren't given here. A pair of members is compared in the methods that have both. The methods disagree on it if two put it in opposite orders, each by more than any stated margin, and it's otherwise too close to tell if one is within that margin. Signs are counted likewise. A percentage is null where the mean size is within the margin. Agreement between methods doesn't show that they're right.", "quantities": [{"quantity": "adsorption energy, in eV", "methods_and_checks": ["Plane-wave PAW DFT, with one adsorbate in a periodic slab's cell. A learned potential proposed the poses, r²SCAN+rVV10 relaxed the best, and the other functionals took its lowest structure, which they relaxed again on metals and left as it was elsewhere, so another form may be lower in them. Each value is for the lowest structure found in which the adsorbate stays whole, counted from the clean slab and the free adsorbate, and is negative for binding. A member that reacted in every start, or in effect in its lowest structure, is missing. Reactions weren't searched for and no barrier was calculated, so a member with no remark on a lower product may be only metastable too. Members can also differ in their cell, as each one's coverage shows, and unlike surfaces in their slab's thickness and in how fully they're ended. The methods beyond DFT are single points on r²SCAN+rVV10's structures. The RPA takes the whole slab and PBEsol's orbitals, and rSE adds renormalised single excitations. A CCSD(T)-corrected value is RPA+rSE's on the slab, or failing that r²SCAN+rVV10's, plus CCSD(T)'s difference from it on a capped cluster."], "members": [{"member": "HF", "note": "0.7 per nm²; hydrogen-bonded, reaching below the outermost atoms; counted from a metastable form of the clean slab; in r²SCAN+rVV10 its class is unchecked against measurements; in CCSD(T) its class is unchecked against measurements", "CCSD(T)-corrected": -0.29, "RPA+rSE": -0.34, "RPA": -0.23, "r²SCAN+rVV10": -0.41, "rev-vdW-DF2": -0.33, "RPBE-D3": -0.26, "HSE06-D3": -0.31, "ωB97M-V": -0.36}, {"member": "HCl", "note": "0.7 per nm²; hydrogen-bonded, reaching below the outermost atoms; counted from a metastable form of the clean slab; in r²SCAN+rVV10 its class is unchecked against measurements; in CCSD(T) its class is unchecked against measurements", "CCSD(T)-corrected": -0.24, "RPA+rSE": -0.25, "RPA": -0.19, "r²SCAN+rVV10": -0.28, "rev-vdW-DF2": -0.26, "RPBE-D3": -0.26, "HSE06-D3": -0.31, "ωB97M-V": -0.28}], "agreement": {"margin": 0.05, "all methods": {"on_each_member's_sign": {"agree": 2, "disagree": 0}, "on_each_pair's_order": {"agree": 0, "disagree": 0, "too_close_to_tell": 1}}, "RPA+rSE against CCSD(T)-corrected": {"on_each_member's_sign": {"agree": 2, "disagree": 0}, "on_each_pair's_order": {"agree": 0, "disagree": 0, "too_close_to_tell": 1}, "mean_difference": -0.03, "mean_absolute_difference_as_percent_of_the_mean_size": 11.3, "mean_absolute_difference_in_changes_between_members_as_percent_of_their_mean_size": null}, "RPA against CCSD(T)-corrected": {"on_each_member's_sign": {"agree": 2, "disagree": 0}, "on_each_pair's_order": {"agree": 0, "disagree": 0, "too_close_to_tell": 1}, "mean_difference": 0.055, "mean_absolute_difference_as_percent_of_the_mean_size": 20.8, "mean_absolute_difference_in_changes_between_members_as_percent_of_their_mean_size": null}, "r²SCAN+rVV10 against CCSD(T)-corrected": {"on_each_member's_sign": {"agree": 2, "disagree": 0}, "on_each_pair's_order": {"agree": 0, "disagree": 0, "too_close_to_tell": 1}, "mean_difference": -0.08, "mean_absolute_difference_as_percent_of_the_mean_size": 30.2, "mean_absolute_difference_in_changes_between_members_as_percent_of_their_mean_size": null}, "rev-vdW-DF2 against CCSD(T)-corrected": {"on_each_member's_sign": {"agree": 2, "disagree": 0}, "on_each_pair's_order": {"agree": 0, "disagree": 0, "too_close_to_tell": 1}, "mean_difference": -0.03, "mean_absolute_difference_as_percent_of_the_mean_size": 11.3, "mean_absolute_difference_in_changes_between_members_as_percent_of_their_mean_size": null}, "RPBE-D3 against CCSD(T)-corrected": {"on_each_member's_sign": {"agree": 2, "disagree": 0}, "on_each_pair's_order": {"agree": 0, "disagree": 0, "too_close_to_tell": 1}, "mean_difference": 0.005, "mean_absolute_difference_as_percent_of_the_mean_size": 9.4, "mean_absolute_difference_in_changes_between_members_as_percent_of_their_mean_size": null}, "HSE06-D3 against CCSD(T)-corrected": {"on_each_member's_sign": {"agree": 2, "disagree": 0}, "on_each_pair's_order": {"agree": 0, "disagree": 0, "too_close_to_tell": 1}, "mean_difference": -0.045, "mean_absolute_difference_as_percent_of_the_mean_size": 17.0, "mean_absolute_difference_in_changes_between_members_as_percent_of_their_mean_size": null}, "ωB97M-V against CCSD(T)-corrected": {"on_each_member's_sign": {"agree": 2, "disagree": 0}, "on_each_pair's_order": {"agree": 0, "disagree": 0, "too_close_to_tell": 1}, "mean_difference": -0.055, "mean_absolute_difference_as_percent_of_the_mean_size": 20.8, "mean_absolute_difference_in_changes_between_members_as_percent_of_their_mean_size": null}}}]}